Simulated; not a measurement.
{"material": "amorphous Si₁₈Ga₁₂Te₇₀", "family": "chalcogenide glasses", "design": {"Ge": 0, "As": 0, "Sb": 0, "Si": 18, "Ga": 12, "chalcogens": {"Te": 100}}, "nominal_atomic_percent": {"Si": 18, "Ga": 12, "Te": 70.0}, "method": "One small cell of this glass, which a learned potential quenched from the melt. r²SCAN-D3 in the DFT code relaxed the atoms without spin, in a cell whose volume the potential had set, and HSE06 was run on the result. A gap lies between a cell's highest filled and lowest empty levels at Γ. The gap without tail states leaves about four orbitals per hundred atoms out of each band. The formation energy is from the elements' crystals, with no correction. The quench is many orders of magnitude faster than any real melt's, and the glass has no hydrogen or pores, so a deposited film may be denser or lighter. This composition may crystallise or unmix when it is really melted. In tests r²SCAN-D3 lowered the potential's resting cells by 20 to 75 meV/atom, so the potential's structures are approximate.", "check_against_measurements": "None of these values has been checked against measurements.", "atoms_in_the_cell": {"Ga": 10, "Si": 14, "Te": 57}, "shows_crystalline_order": false, "formation_energy_ev_per_atom": -0.08, "r2scan_gap_ev": 0.769, "r2scan_gap_without_tail_states_ev": 1.289, "hse06_gap_ev": 1.156, "hse06_gap_without_tail_states_ev": 1.711, "relaxation": {"converged": true, "steps": 17, "energy_change_ev": -2.709, "largest_force_left_ev_per_angstrom": 0.021}, "structure_from_the_learned_potential": {"cubic_cell_side_angstrom": 14.298, "positions_angstrom": {"Ga": [[9.793, 2.905, 2.349], [1.85, 9.62, 3.764], [5.534, 0.871, 8.73], [3.515, 12.933, 2.202], [5.072, 10.303, 11.626], [6.391, 3.858, 7.319], [1.538, 5.099, 1.205], [4.68, 4.619, 12.696], [4.202, 9.844, 1.158], [1.412, 1.887, 3.522]], "Si": [[10.766, 8.336, 13.335], [2.557, 13.228, 10.757], [8.232, 11.305, 9.021], [11.899, 1.657, 4.414], [5.361, 2.212, 4.754], [4.456, 2.363, 0.947], [12.807, 1.779, 8.264], [13.973, 7.834, 6.116], [14.135, 5.489, 8.337], [13.252, 12.799, 10.409], [7.586, 9.846, 6.302], [13.384, 0.477, 11.665], [9.527, 7.649, 1.919], [0.778, 5.738, 12.341]], "Te": [[7.53, 6.183, 2.35], [1.767, 11.04, 1.457], [8.455, 5.18, 8.198], [4.76, 8.394, 13.407], [13.257, 6.204, 10.639], [4.631, 3.256, 9.105], [6.277, 1.541, 2.5], [9.229, 3.001, 14.109], [4.095, 12.913, 4.761], [8.855, 9.447, 0.278], [12.593, 0.243, 14.056], [7.066, 1.355, 6.48], [13.892, 0.17, 4.427], [2.884, 5.584, 11.017], [3.87, 9.352, 9.523], [7.704, 10.494, 11.333], [10.046, 7.546, 11.128], [11.867, 2.194, 10.57], [13.448, 10.169, 6.895], [7.296, 0.29, 10.602], [9.606, 9.593, 7.785], [1.626, 11.054, 5.962], [14.122, 7.958, 3.619], [0.626, 3.115, 7.909], [0.977, 11.289, 10.561], [5.154, 2.047, 12.85], [8.176, 10.455, 3.942], [11.328, 6.445, 0.65], [12.309, 3.572, 2.823], [8.858, 4.611, 4.166], [3.505, 13.504, 8.475], [9.912, 0.522, 3.395], [10.989, 2.505, 6.646], [6.0, 7.881, 6.192], [12.205, 6.209, 6.842], [13.235, 13.583, 7.986], [3.147, 1.201, 5.485], [0.882, 7.348, 0.001], [5.041, 4.646, 5.212], [2.351, 0.891, 1.224], [12.701, 9.931, 13.059], [8.384, 4.047, 10.711], [4.218, 4.938, 1.073], [6.307, 11.679, 7.441], [4.238, 12.628, 12.515], [1.524, 1.119, 11.521], [5.879, 7.505, 8.953], [10.324, 8.695, 4.065], [1.691, 6.906, 7.344], [9.387, 13.557, 9.134], [4.095, 8.366, 3.299], [0.357, 3.65, 13.682], [6.893, 5.946, 12.104], [5.759, 11.93, 1.264], [9.879, 0.425, 13.482], [1.115, 4.467, 3.707], [11.263, 11.458, 11.198]]}}, "structure_relaxed_by_dft": {"cubic_cell_side_angstrom": 14.298, "positions_angstrom": {"Ga": [[8.732, 2.612, 2.352], [1.594, 9.686, 3.484], [5.424, 0.52, 8.701], [3.452, 12.833, 1.954], [5.195, 10.339, 11.462], [6.251, 3.589, 7.515], [1.28, 4.947, 1.124], [4.527, 4.627, 12.71], [4.039, 9.796, 0.952], [1.33, 1.725, 3.465]], "Si": [[10.579, 8.729, 13.404], [2.647, 13.258, 10.66], [8.69, 11.222, 8.987], [11.801, 1.942, 4.523], [5.343, 2.057, 4.86], [4.44, 2.362, 0.888], [12.958, 1.859, 8.399], [13.839, 7.934, 6.156], [14.067, 5.615, 8.389], [13.452, 12.862, 10.383], [7.978, 9.579, 6.291], [13.56, 0.456, 11.725], [9.769, 8.033, 2.094], [0.63, 5.668, 12.399]], "Te": [[7.711, 6.666, 2.691], [1.614, 11.104, 1.173], [8.32, 4.953, 8.426], [4.315, 8.481, 12.984], [13.177, 6.326, 10.661], [4.515, 2.87, 9.263], [6.205, 1.37, 2.516], [9.5, 2.963, 14.188], [4.116, 12.87, 4.475], [8.906, 9.879, 0.621], [12.722, 0.037, 14.096], [7.018, 1.068, 6.533], [13.669, 0.256, 4.294], [2.673, 5.349, 11.017], [4.627, 9.674, 8.895], [7.938, 10.648, 11.398], [9.311, 8.177, 11.303], [12.03, 2.199, 10.703], [13.284, 10.31, 6.683], [7.171, 13.844, 10.532], [9.956, 9.402, 7.859], [1.466, 11.095, 5.698], [13.895, 7.88, 3.607], [0.687, 3.289, 7.926], [1.074, 11.303, 10.843], [5.292, 2.084, 12.889], [8.494, 10.68, 4.147], [11.173, 6.694, 0.46], [12.218, 4.193, 3.396], [8.969, 4.599, 4.037], [3.418, 13.191, 8.294], [9.888, 0.62, 3.541], [10.969, 2.356, 6.914], [6.63, 7.495, 6.141], [12.103, 6.275, 6.932], [13.537, 13.711, 8.004], [3.089, 1.005, 5.386], [0.945, 7.298, 0.036], [5.065, 4.474, 5.239], [2.346, 0.888, 1.155], [12.727, 9.937, 12.937], [8.33, 4.105, 11.117], [4.0, 4.836, 1.141], [6.503, 11.333, 7.582], [4.56, 12.793, 12.256], [1.684, 1.142, 11.539], [6.353, 7.214, 8.924], [11.024, 9.225, 3.97], [1.582, 7.118, 7.425], [9.488, 13.58, 8.857], [3.833, 8.386, 3.139], [14.219, 3.612, 13.674], [6.691, 6.034, 12.301], [5.721, 11.819, 1.236], [10.046, 0.343, 13.573], [0.822, 4.294, 3.681], [11.39, 11.585, 11.081]]}}, "run_times": ["a learned potential's quench at 0.5 K/ps in LAMMPS, 4 melts to a run, 4 runs (400 atoms): 4,754 to 4,927 s each on 4 vCPUs (AMD EPYC).", "a learned potential's quench of 6 small cells in LAMMPS (80 atoms): 199 s on 4 vCPUs (AMD EPYC).", "r²SCAN-D3 relaxation, 6 runs (80 to 83 atoms): 362 to 751 s each on 16 vCPUs (AMD EPYC, Intel Xeon).", "r²SCAN-D3 single point, 6 runs (80 to 83 atoms): 11 to 20 s each on 16 vCPUs (AMD EPYC, Intel Xeon).", "HSE06 single point, 6 runs (80 to 83 atoms): 28 to 149 s each on 16 vCPUs (AMD EPYC, Intel Xeon)."]}